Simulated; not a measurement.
{"material": "Pca2₁ HfO₂(210) on C2/c Ta₂O₅(100)", "family": "junctions of semiconductors and insulators", "design": {"substrate": "Ta2O5", "film": "HfO2 Pca2_1", "fit": 1}, "method": "One abrupt interface between two stoichiometric slabs in vacuum, at 0 K, with the film strained to the substrate. Indices are on the axes of each space group's standard setting. Each crystal was relaxed beforehand in r²SCAN+rVV10 in VASP. The learned potential PET-MAD ranked its faces and endings, and with D3 chose the arrangement, and but for magnetic metals and some other magnets set the film's thinning and inner displacements and each slab's far face, which DFT holds as they are. r²SCAN+rVV10 in our DFT code (PAW, 480 eV, dipole correction) relaxed up to 6 Å on each side of the interface, and the same atoms of each slab alone, for up to three pairs of endings. The values are those of the pair with the highest work of separation less the cost of its two cuts, which is the potential's less what the bare slabs gain in DFT. Band edges are those of the unstrained bulk crystals in HSE06, plus any spin–orbit shift from r²SCAN in VASP, lined up by the atoms' potentials in each slab's middle, and followed to the interface along any field there.", "check_against_measurements": {"summary": "The valence offsets were compared with published measurements on 103 pairs, whatever face was measured, and the conduction offsets on 40, many of them derived from measured gaps. They were 0.91 and 0.93 eV off (root mean square). Half of the valence offsets were within 0.38 eV, but 19 missed by over 1 eV, and the worst by 3.9 eV. Sorted afterwards, those with a face that is said to be made neutral by a partly filled plane, or with a warning of a field, did no better than predicting no change, and those with a gap of over 6 eV were about 1.2 eV off. The work and the dipole are unchecked. About a fifth of the library was added after this comparison: most of its magnets, ordered alloys and semimetals, every crystal of over 24 atoms, and those with Pr, Nd or a noble gas.", "properties": {"valence offset": {"bar": "missed, with a mean error in a change of 0.92 eV, against a bar of 0.35 and 1.76 for predicting no change", "least_change_taken_as_resolved": "0.95 eV"}, "conduction offset": {"bar": "missed, with a mean error in a change of 0.70 eV, against a bar of 0.35 and 1.42 for predicting no change", "least_change_taken_as_resolved": "0.95 eV"}}}, "known_limit": "Our DFT code often warns that a k-mesh, which is shifted off Γ, lacks the crystal's symmetry. For 107 bulk crystals with that warning, the HSE06 gaps were within 0.1 eV of VASP's. Its effect on the slabs is untested.", "warnings": ["This is the B form of Ta₂O₅, which is made under pressure, and not the form of usual films.", "Nothing tests how far the two crystals would react in time, or whether this interface could be grown. Other faces, endings or oxygen contents can give very different values."], "substrate": {"formula": "Ta2O5", "space_group": "C2/c", "lattice_lengths_A": [12.798, 4.838, 5.511], "face": "(100)", "cells_in_the_ending": 1, "outer_planes_before_relaxing": "O₂, Ta₂ at 0.8 Å, O₂ at 1.2 Å, O₂ at 2.5 Å", "on_the_relaxed_bare_face": "each element's outermost atom lies at a depth of 0.0 Å for O and 0.8 Å for Ta", "hse06_gap_eV": 4.69, "r2scan_rvv10_gap_without_spin_orbit_coupling_eV": 3.68, "spin_orbit_coupling_included": true, "bare_ionisation_energy_eV": 8.86, "bare_electron_affinity_eV": 4.18}, "film": {"formula": "HfO2", "space_group": "Pca2_1", "lattice_lengths_A": [5.223, 5.015, 5.037], "face": "(210)", "cells_in_the_ending": 1, "outer_planes_before_relaxing": "HfO, HfO at 0.3 Å, O₃ at 0.7 Å, O₂ at 1.1 Å", "on_the_relaxed_bare_face": "each element's outermost atom lies at a depth of 0.0 Å for O and 0.7 Å for Hf", "note": "The lattice lengths are the unstrained crystal's, and the bare levels the strained film's.", "hse06_gap_eV": 6.04, "r2scan_rvv10_gap_without_spin_orbit_coupling_eV": 4.95, "spin_orbit_coupling_included": true, "bare_ionisation_energy_eV": 7.57, "bare_electron_affinity_eV": 1.53}, "fit": "1 cell of HfO₂(210) on 2 of Ta₂O₅(100), with [001] along [010], in 53.3 Å² and 180 atoms; the film is strained by −2.5% and −4.0% in the plane and +2.5% along its normal", "values": {"valence_offset_eV": 0.72, "conduction_offset_eV": 2.08, "work_of_separation_J_per_m2": 2.05, "shortest_distance_across_A": 1.99, "interface_dipole_eV": -0.57, "alignment": "staggered (type II), with the lower conduction edge in Ta₂O₅ and the higher valence edge in HfO₂"}, "standard_errors": {}, "definitions": {"valence_offset_eV": "The film's valence edge less the substrate's.", "conduction_offset_eV": "The film's conduction edge less the substrate's.", "work_of_separation_J_per_m2": "The energy to part the interface into two relaxed slabs, with the film still strained.", "shortest_distance_across_A": "The shortest distance between an atom of the substrate and one of the film.", "interface_dipole_eV": "How far joining raises the film's levels against the substrate's, from where a common vacuum level puts them."}, "search": ["the learned potential PET-MAD, with D3's dispersion, relaxed 32 placings, and has a work of separation of 2.04 J/m² for this one", "Ta₂O₅ ends, before relaxing and in one cell of its face, in O₂, Ta₂ at 0.8 Å, O₂ at 1.2 Å, O₂ at 2.5 Å", "HfO₂ ends, before relaxing and in one cell of its face, in HfO, HfO at 0.3 Å, O₃ at 0.7 Å, O₂ at 1.1 Å"], "other_endings": [], "bonding": "shortest distance across 1.99 Å (O–Ta, the film's atom first); contacts within 1.17 times their covalent radii and 0.7 Å of both atoms' shortest: O–Ta 3.8 per nm² at 1.99–2.00 Å, Hf–O 5.6 per nm² at 2.09–2.29 Å", "structure": {"cell_A": [[4.838, 0.0, 0.0], [0.0, 11.022, 0.0], [0.0, 0.0, 51.2]], "symbols": "O O Ta Ta O O O O O O Ta Ta O O O O Ta Ta O O O O O O Ta Ta O O O O Ta Ta O O O O O O Ta Ta O O O O Ta Ta O O O O O O Ta Ta O O O O Ta Ta O O O O O O Ta Ta O O O O Ta Ta O O O O O O Ta Ta O O O Hf Hf O O O O O O Hf Hf O O Hf Hf O O O O O O Hf Hf O O Hf Hf O O O O O O Hf Hf O O Hf Hf O O O O O O Hf Hf O O Hf Hf O O O O O O Hf Hf O O Hf Hf O O O O O O Hf Hf O O Hf Hf O O O O O O Hf Hf O O Hf Hf O O O O O O Hf Hf O", "substrate_atoms": 84, "positions_from_the_learned_potential_A": [[0.14, 5.14, 6.83], [4.69, 2.39, 6.83], [1.07, 3.65, 7.64], [3.75, 0.89, 7.64], [2.27, 2.12, 7.65], [2.56, 4.88, 7.64], [4.34, 0.99, 9.43], [0.49, 3.74, 9.44], [2.7, 2.86, 10.77], [2.14, 0.11, 10.77], [3.64, 1.34, 11.17], [1.2, 4.09, 11.17], [4.49, 5.05, 11.98], [0.35, 2.29, 11.98], [2.77, 1.22, 13.09], [2.07, 3.98, 13.09], [3.61, 4.94, 13.9], [1.23, 2.19, 13.9], [4.56, 3.41, 14.29], [0.27, 0.66, 14.29], [1.96, 2.55, 15.63], [2.88, 5.3, 15.63], [0.27, 4.44, 16.98], [4.56, 1.68, 16.98], [1.23, 2.91, 17.36], [3.61, 0.15, 17.36], [2.07, 1.12, 18.18], [2.77, 3.88, 18.18], [0.35, 2.79, 19.32], [4.51, 0.06, 19.28], [1.17, 1.0, 20.2], [3.62, 3.75, 20.05], [2.14, 4.98, 20.51], [2.7, 2.22, 20.5], [4.35, 4.11, 21.82], [0.59, 1.3, 21.97], [2.46, 0.19, 23.89], [2.1, 3.16, 23.44], [3.69, 4.28, 23.52], [1.09, 1.62, 23.87], [4.43, 2.69, 24.4], [0.17, 5.48, 24.4], [0.14, 10.65, 6.83], [4.69, 7.9, 6.83], [1.07, 9.16, 7.64], [3.75, 6.4, 7.64], [2.27, 7.63, 7.65], [2.56, 10.39, 7.64], [4.34, 6.5, 9.43], [0.49, 9.25, 9.44], [2.7, 8.37, 10.77], [2.14, 5.62, 10.77], [3.64, 6.85, 11.17], [1.2, 9.61, 11.17], [4.49, 10.56, 11.98], [0.35, 7.8, 11.98], [2.77, 6.73, 13.09], [2.07, 9.49, 13.09], [3.61, 10.45, 13.9], [1.23, 7.7, 13.9], [4.56, 8.93, 14.29], [0.27, 6.17, 14.29], [1.96, 8.06, 15.63], [2.88, 10.81, 15.63], [0.27, 9.95, 16.98], [4.56, 7.19, 16.98], [1.23, 8.42, 17.36], [3.61, 5.66, 17.36], [2.07, 6.63, 18.18], [2.77, 9.39, 18.18], [0.36, 8.3, 19.28], [4.49, 5.55, 19.3], [1.18, 6.51, 20.15], [3.62, 9.26, 20.0], [2.17, 10.51, 20.52], [2.72, 7.73, 20.49], [4.48, 9.72, 21.68], [0.53, 6.86, 21.87], [2.59, 5.84, 23.44], [2.13, 8.75, 23.13], [3.75, 9.75, 23.37], [1.24, 7.19, 23.68], [4.47, 8.25, 24.2], [4.74, 10.98, 24.51], [4.0, 9.79, 44.33], [0.37, 0.04, 43.51], [3.36, 5.63, 43.68], [4.35, 4.1, 44.37], [4.56, 7.2, 43.49], [2.12, 7.31, 43.36], [4.08, 1.63, 43.32], [1.7, 1.66, 43.22], [1.67, 4.9, 42.91], [0.53, 3.23, 42.86], [3.35, 8.74, 42.75], [1.66, 9.93, 42.52], [4.06, 5.33, 41.82], [0.92, 6.65, 41.85], [3.02, 1.35, 41.58], [4.14, 10.57, 41.75], [4.34, 2.89, 41.12], [1.91, 3.02, 40.95], [4.47, 8.08, 40.99], [2.1, 8.14, 40.82], [1.42, 0.61, 40.52], [0.85, 9.73, 40.47], [3.19, 4.42, 40.15], [1.47, 5.55, 40.19], [3.78, 1.17, 39.44], [0.76, 2.21, 39.39], [3.23, 7.94, 39.1], [3.87, 6.06, 39.04], [4.45, 9.62, 38.77], [2.02, 9.68, 38.66], [4.43, 3.71, 38.56], [2.03, 3.77, 38.45], [1.4, 7.34, 38.21], [0.81, 5.43, 38.11], [3.24, 0.11, 37.82], [1.38, 1.13, 37.81], [3.8, 7.92, 37.03], [0.82, 8.94, 37.02], [3.22, 3.62, 36.73], [3.82, 1.72, 36.63], [4.45, 5.28, 36.39], [2.02, 5.35, 36.28], [4.43, 10.39, 36.19], [2.03, 10.46, 36.07], [1.4, 3.0, 35.84], [0.81, 1.1, 35.74], [3.24, 6.8, 35.44], [1.38, 7.82, 35.44], [3.8, 3.58, 34.65], [0.82, 4.61, 34.65], [3.22, 10.31, 34.35], [3.82, 8.4, 34.25], [4.45, 0.95, 34.02], [2.02, 1.01, 33.91], [4.43, 6.06, 33.81], [2.03, 6.12, 33.7], [1.4, 9.69, 33.47], [0.81, 7.78, 33.37], [3.24, 2.46, 33.07], [1.38, 3.49, 33.07], [3.8, 10.27, 32.28], [0.82, 0.27, 32.28], [3.22, 5.97, 31.98], [3.82, 4.07, 31.88], [4.45, 7.63, 31.65], [2.02, 7.7, 31.54], [4.43, 1.72, 31.44], [2.04, 1.8, 31.31], [1.44, 5.35, 31.06], [0.8, 3.46, 30.98], [3.2, 9.19, 30.68], [1.36, 10.2, 30.68], [3.88, 5.88, 29.92], [0.79, 6.99, 29.92], [3.22, 1.63, 29.6], [3.83, 10.78, 29.52], [4.47, 3.22, 29.27], [2.03, 3.39, 29.15], [4.35, 8.39, 29.11], [1.96, 8.55, 28.93], [1.49, 0.99, 28.63], [0.7, 10.14, 28.49], [3.27, 4.8, 28.29], [1.59, 6.1, 28.26], [3.96, 1.47, 27.44], [0.91, 2.64, 27.48], [3.02, 8.25, 27.24], [3.99, 6.5, 27.13], [4.32, 9.69, 26.87], [1.94, 10.02, 26.76], [4.51, 4.08, 26.9], [2.11, 4.15, 26.62], [1.8, 7.36, 25.63], [0.83, 5.66, 26.36], [3.23, 0.31, 26.02], [1.62, 1.62, 25.81]], "relaxed_positions_A": [[0.14, 5.14, 6.83], [4.69, 2.39, 6.83], [1.07, 3.65, 7.64], [3.75, 0.89, 7.64], [2.27, 2.12, 7.65], [2.56, 4.88, 7.64], [4.34, 0.99, 9.43], [0.49, 3.74, 9.44], [2.7, 2.86, 10.77], [2.14, 0.11, 10.77], [3.64, 1.34, 11.17], [1.2, 4.09, 11.17], [4.49, 5.05, 11.98], [0.35, 2.29, 11.98], [2.77, 1.22, 13.09], [2.07, 3.98, 13.09], [3.61, 4.94, 13.9], [1.23, 2.19, 13.9], [4.56, 3.41, 14.29], [0.27, 0.66, 14.29], [1.96, 2.55, 15.63], [2.88, 5.3, 15.63], [0.27, 4.44, 16.98], [4.56, 1.68, 16.98], [1.23, 2.91, 17.36], [3.61, 0.15, 17.36], [2.07, 1.12, 18.18], [2.77, 3.88, 18.18], [0.35, 2.8, 19.31], [4.51, 0.06, 19.28], [1.16, 1.02, 20.2], [3.62, 3.77, 20.07], [2.14, 4.99, 20.51], [2.7, 2.24, 20.5], [4.36, 4.12, 21.82], [0.58, 1.3, 21.97], [2.46, 0.19, 23.88], [2.11, 3.15, 23.43], [3.68, 4.29, 23.53], [1.09, 1.62, 23.88], [4.43, 2.7, 24.41], [0.17, 5.49, 24.4], [0.14, 10.65, 6.83], [4.69, 7.9, 6.83], [1.07, 9.16, 7.64], [3.75, 6.4, 7.64], [2.27, 7.63, 7.65], [2.56, 10.39, 7.64], [4.34, 6.5, 9.43], [0.49, 9.25, 9.44], [2.7, 8.37, 10.77], [2.14, 5.62, 10.77], [3.64, 6.85, 11.17], [1.2, 9.61, 11.17], [4.49, 10.56, 11.98], [0.35, 7.8, 11.98], [2.77, 6.73, 13.09], [2.07, 9.49, 13.09], [3.61, 10.45, 13.9], [1.23, 7.7, 13.9], [4.56, 8.93, 14.29], [0.27, 6.17, 14.29], [1.96, 8.06, 15.63], [2.88, 10.81, 15.63], [0.27, 9.95, 16.98], [4.56, 7.19, 16.98], [1.23, 8.42, 17.36], [3.61, 5.66, 17.36], [2.07, 6.63, 18.18], [2.77, 9.39, 18.18], [0.36, 8.31, 19.28], [4.49, 5.56, 19.29], [1.17, 6.53, 20.15], [3.62, 9.27, 20.01], [2.18, 10.52, 20.51], [2.72, 7.75, 20.48], [4.5, 9.72, 21.68], [0.52, 6.87, 21.87], [2.59, 5.84, 23.43], [2.12, 8.75, 23.12], [3.75, 9.75, 23.36], [1.24, 7.2, 23.7], [4.45, 8.24, 24.2], [4.74, 10.98, 24.5], [3.99, 9.79, 44.32], [0.37, 0.04, 43.51], [3.36, 5.63, 43.68], [4.34, 4.1, 44.36], [4.56, 7.19, 43.48], [2.12, 7.31, 43.36], [4.08, 1.63, 43.31], [1.7, 1.65, 43.22], [1.67, 4.9, 42.9], [0.52, 3.23, 42.86], [3.35, 8.73, 42.74], [1.65, 9.93, 42.51], [4.05, 5.33, 41.82], [0.92, 6.64, 41.84], [3.02, 1.35, 41.57], [4.14, 10.56, 41.75], [4.34, 2.89, 41.12], [1.91, 3.01, 40.94], [4.47, 8.08, 40.99], [2.09, 8.14, 40.82], [1.41, 0.61, 40.52], [0.85, 9.73, 40.47], [3.19, 4.42, 40.15], [1.46, 5.55, 40.18], [3.77, 1.17, 39.44], [0.75, 2.21, 39.38], [3.23, 7.94, 39.1], [3.86, 6.06, 39.04], [4.45, 9.62, 38.76], [2.01, 9.68, 38.65], [4.43, 3.71, 38.55], [2.03, 3.77, 38.44], [1.4, 7.33, 38.21], [0.8, 5.43, 38.11], [3.24, 0.11, 37.81], [1.38, 1.13, 37.81], [3.8, 7.92, 37.02], [0.82, 8.94, 37.02], [3.22, 3.62, 36.72], [3.82, 1.72, 36.62], [4.45, 5.28, 36.39], [2.01, 5.34, 36.28], [4.43, 10.39, 36.18], [2.03, 10.46, 36.07], [1.4, 3.0, 35.83], [0.8, 1.1, 35.73], [3.24, 6.8, 35.44], [1.38, 7.82, 35.43], [3.8, 3.58, 34.65], [0.82, 4.6, 34.64], [3.22, 10.31, 34.35], [3.82, 8.4, 34.25], [4.45, 0.94, 34.01], [2.01, 1.01, 33.9], [4.43, 6.06, 33.81], [2.03, 6.12, 33.69], [1.4, 9.69, 33.46], [0.8, 7.78, 33.36], [3.24, 2.46, 33.06], [1.38, 3.48, 33.06], [3.8, 10.27, 32.27], [0.82, 0.27, 32.27], [3.22, 5.97, 31.97], [3.82, 4.07, 31.87], [4.45, 7.63, 31.64], [2.01, 7.7, 31.53], [4.43, 1.72, 31.43], [2.03, 1.8, 31.3], [1.43, 5.35, 31.05], [0.8, 3.46, 30.98], [3.2, 9.19, 30.69], [1.35, 10.18, 30.67], [3.88, 5.89, 29.91], [0.79, 7.0, 29.92], [3.22, 1.63, 29.6], [3.81, 10.77, 29.5], [4.47, 3.22, 29.27], [2.03, 3.39, 29.14], [4.35, 8.39, 29.1], [1.96, 8.54, 28.92], [1.48, 0.99, 28.64], [0.71, 10.15, 28.5], [3.26, 4.8, 28.3], [1.57, 6.09, 28.26], [3.96, 1.48, 27.43], [0.91, 2.64, 27.48], [3.04, 8.26, 27.25], [3.98, 6.5, 27.12], [4.34, 9.69, 26.86], [1.95, 10.02, 26.77], [4.51, 4.08, 26.9], [2.11, 4.15, 26.6], [1.8, 7.36, 25.62], [0.82, 5.65, 26.37], [3.24, 0.31, 26.03], [1.61, 1.61, 25.81]], "largest_force_eV_per_A": 0.058}, "notes_on_the_results": {"warnings": ["In the slab of HfO₂, the elements' potentials have shifted from the bulk's by amounts that differ by 0.33 eV, and their mean places its edges."]}, "run_times": ["structure search with the learned potential PET-MAD and D3 (180 atoms): 437 s on 16 vCPUs (AMD EPYC).", "r²SCAN+rVV10 potentials and edges of a bulk crystal in our DFT code, 2 runs (12 to 14 atoms): 9 to 10 s each on 16 vCPUs (Intel Xeon).", "HSE06 band edges of a bulk crystal in our DFT code, 2 runs (12 to 14 atoms): 10 to 11 s each on 16 vCPUs (AMD EPYC).", "r²SCAN+rVV10 relaxation of a slab in our DFT code, 3 runs (84 to 180 atoms): 46 to 584 s each on 16 vCPUs (AMD EPYC, Intel Xeon).", "r²SCAN+rVV10 single point of a slab in our DFT code, 3 runs (84 to 180 atoms): 49 to 471 s each on 16 vCPUs (AMD EPYC, Intel Xeon)."]}